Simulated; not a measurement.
{"title": "Ordered monolayers of R–OH (R = 1H,1H,2H,2H-perfluorodecyl) on bare Ir(111)", "method": "Plane-wave PAW DFT in VASP 6.6.1, at 0 K with no vibrations. rev-vdW-DF2 relaxed the structures, and r²SCAN+rVV10, optB88-vdW and BEEF-vdW are single points on those. The three vdW-DFs use VASP's recommended PAW datasets at 500 eV, and r²SCAN+rVV10 harder ones at 600 eV. The single points have real-space projectors, a dipole correction and on a metal a finer mesh of k-points than the relaxations. Smearing is Gaussian, of 0.15 eV on a metal and otherwise 0.03, and energies are extrapolated to none. At each density, rigid molecules with extended chains were packed from random starts, the learned potential PET-MAD-S with D3 relaxed and varied the best of those, and DFT relaxed the lowest few. The free molecule is the lowest of up to four conformers, with its chain extended.", "known_errors": "This kind of calculation missed our marks against measured monolayers, each of which was compared at its measured density, or else at the one with the lowest energy per molecule. For 33 layers the change of work function was off by 0.5 to 0.6 eV (69 to 87%, by the functional), mostly too negative, which is about as poor as guessing one value. Only 8 of those were measured from a clean face, and there rev-vdW-DF2 was off by 0.4 eV (56%). The tilts of 22 were off by 23° (109%), mostly too large. The thicknesses of 13 were off by 18%, and the densities of 18 by 19%, both mostly too small. The energies are unchecked. A second, harder search of 55 random layers found a packing over 0.1 eV lower for 3 of them, by up to 0.3 eV (16%). It moved their changes of work function, which depend strongly on the packing, by about 0.14 eV (12%) on average, and by up to 1.6 eV. Finer k-points moved 16 layers' energies by at most 0.02 eV (0.3% on average). The layer is a perfect crystal with at most three molecules in its cell, on a flat face. So small a cell can space the heads unevenly, which overstates a layer's crowding. A real layer has disordered chains, domains and pinholes, and may rebuild the face, as thiolates do on Cu, Ag and Au by binding adatoms. The search started from the stated form of the head, with acidic protons free to move, so another form may be lower. No barrier to forming the layer, or to its falling apart, was calculated. The energies leave out the entropy that a gas loses on binding, and any solvent, so they don't by themselves say which density forms. ", "face": {"name": "bare Ir(111)", "made": "The slab was cut from the bulk crystal, with 4 atomic layers. The lowest 2 are held at the bulk's places. It keeps the lattice constants of r²SCAN+rVV10, and was relaxed again in each layer's own cell."}, "molecule": {"formula": "C₁₀H₅F₁₇O", "smiles": "OCCC(F)(F)C(F)(F)C(F)(F)C(F)(F)C(F)(F)C(F)(F)C(F)(F)C(F)(F)F", "R": "1H,1H,2H,2H-perfluorodecyl"}, "equation": "R–OH → RO* + ½ H₂", "notation": "* marks what is on the face, and a negative energy is downhill from the clean face and the gas. A tilt is from the face's normal, and the thickness runs from the clean face's highest atom to each molecule's highest, both other than H, and is averaged over the cell's molecules. The change of work function is that of the vacuum level over the face, against that under the slab.", "layers": [{"molecules_per_nm²": 3.14, "area_per_molecule_Å²": 31.8, "molecules_in_the_cell": 2, "k_points": "4×8", "energy_per_area_in_rev-vdW-DF2_eV_per_nm²": -2.0, "change_of_work_function_eV": {"rev-vdW-DF2": 0.0, "r²SCAN+rVV10": 0.06, "optB88-vdW": 0.05, "BEEF-vdW": 0.16}, "work_function_of_the_clean_slab_eV": {"rev-vdW-DF2": 5.79, "r²SCAN+rVV10": 5.65, "optB88-vdW": 5.78, "BEEF-vdW": 5.72}, "tilt_of_each_tail_degrees": [39, 40], "thickness_Å": 12.7, "gauche_bonds_within_the_cell's_tails": 0, "each_molecule's_bonds_to_the_face_Å": ["O–Ir 2.17, O–Ir 2.18", "O–Ir 1.99"], "packings_relaxed_with_the_potential": 80, "DFT's_other_packings_above_it_eV_per_molecule": [0.06, 0.12]}, {"molecules_per_nm²": 2.62, "area_per_molecule_Å²": 38.2, "molecules_in_the_cell": 1, "k_points": "6×8", "energy_per_area_in_rev-vdW-DF2_eV_per_nm²": -1.5, "change_of_work_function_eV": {"rev-vdW-DF2": -0.31, "r²SCAN+rVV10": -0.28, "optB88-vdW": -0.28, "BEEF-vdW": -0.18}, "work_function_of_the_clean_slab_eV": {"rev-vdW-DF2": 5.79, "r²SCAN+rVV10": 5.65, "optB88-vdW": 5.78, "BEEF-vdW": 5.72}, "tilt_of_each_tail_degrees": [48], "thickness_Å": 11.5, "gauche_bonds_within_the_cell's_tails": 0, "each_molecule's_bonds_to_the_face_Å": ["O–Ir 2.16, O–Ir 2.19"], "packings_relaxed_with_the_potential": 59, "DFT's_other_packings_above_it_eV_per_molecule": [0.05, 0.08]}, {"molecules_per_nm²": 2.24, "area_per_molecule_Å²": 44.6, "molecules_in_the_cell": 1, "k_points": "7×7", "energy_per_area_in_rev-vdW-DF2_eV_per_nm²": -1.3, "change_of_work_function_eV": {"rev-vdW-DF2": 0.09, "r²SCAN+rVV10": 0.14, "optB88-vdW": 0.14, "BEEF-vdW": 0.23}, "work_function_of_the_clean_slab_eV": {"rev-vdW-DF2": 5.79, "r²SCAN+rVV10": 5.64, "optB88-vdW": 5.77, "BEEF-vdW": 5.72}, "tilt_of_each_tail_degrees": [57], "thickness_Å": 9.9, "gauche_bonds_within_the_cell's_tails": 0, "each_molecule's_bonds_to_the_face_Å": ["O–Ir 1.99"], "packings_relaxed_with_the_potential": 56, "DFT's_other_packings_above_it_eV_per_molecule": [0.04, 0.11]}], "between_the_densities": {"molecules_per_nm²_with_the_lowest_energy_per_molecule": {"rev-vdW-DF2": 3.14, "r²SCAN+rVV10": 3.14, "optB88-vdW": 3.14, "BEEF-vdW": 3.14}, "one_density_is_within_0.05_eV_of_the_lowest_in_every_method": true, "energy_of_each_added_molecule_eV": {"from 2.24 to 2.62 per nm²": {"rev-vdW-DF2": -0.6, "r²SCAN+rVV10": -1.0, "optB88-vdW": -0.9, "BEEF-vdW": -0.1}, "from 2.62 to 3.14 per nm²": {"rev-vdW-DF2": -0.9, "r²SCAN+rVV10": -1.0, "optB88-vdW": -1.7, "BEEF-vdW": -1.5}}, "note": "An added molecule's energy is a small difference between two layers, which magnifies their errors several times."}, "structure_of_one_layer": {"molecules_per_nm²": 3.14, "cell_Å": [[1.355, 11.739, 0.0], [-5.422, 0.0, 0.0], [0.0, 0.0, 42.0]], "atoms_Å": ["Ir -1.36 8.61 1.00 held", "Ir 0.00 7.83 3.21 held", "Ir -4.08 7.04 5.44", "Ir -2.71 6.25 7.61", "Ir -2.71 10.96 1.00 held", "Ir -1.36 10.17 3.21 held", "Ir 0.00 9.38 5.42", "Ir -4.05 8.62 7.62", "Ir -4.07 8.61 1.00 held", "Ir -2.71 7.83 3.21 held", "Ir -1.35 7.04 5.44", "Ir 0.01 6.26 7.71", "Ir 0.00 10.96 1.00 held", "Ir -4.07 10.17 3.21 held", "Ir -2.71 9.41 5.45", "Ir -1.35 8.61 7.62", "Ir -2.71 1.57 1.00 held", "Ir -1.36 0.78 3.21 held", "Ir 0.01 -0.01 5.42", "Ir -2.67 10.95 7.67", "Ir -4.07 3.91 1.00 held", "Ir -2.71 3.13 3.21 held", "Ir -1.38 2.33 5.44", "Ir -0.04 1.59 7.59", "Ir 0.00 1.57 1.00 held", "Ir -4.07 0.78 3.21 held", "Ir -2.71 -0.00 5.41", "Ir 0.04 10.93 7.60", "Ir -1.36 3.91 1.00 held", "Ir 0.00 3.13 3.21 held", "Ir -4.07 2.35 5.42", "Ir -2.72 1.55 7.68", "Ir -2.71 6.26 1.00 held", "Ir -1.36 5.48 3.21 held", "Ir -0.01 4.71 5.45", "Ir -4.06 3.91 7.61", "Ir 0.00 6.26 1.00 held", "Ir -4.07 5.48 3.21 held", "Ir -2.72 4.70 5.42", "Ir -1.38 3.89 7.62", "O -3.32 0.36 9.39", "C -4.29 0.86 10.33", "C -3.67 1.98 11.16", "C -4.72 2.60 12.06", "F -5.35 1.63 12.81", "F -5.71 3.22 11.31", "C -4.12 3.68 13.03", "F -3.66 4.71 12.25", "F -3.05 3.10 13.67", "C -5.08 4.25 14.13", "F -6.15 4.85 13.51", "F -5.54 3.20 14.87", "C -4.44 5.31 15.09", "F -3.37 4.74 15.72", "F -4.00 6.35 14.33", "C -5.41 5.88 16.19", "F -6.32 6.69 15.57", "F -6.07 4.85 16.79", "C -4.66 6.69 17.30", "F -4.02 5.81 18.12", "F -3.74 7.51 16.72", "C -5.61 7.57 18.19", "F -6.67 6.81 18.59", "F -6.07 8.61 17.44", "C -4.94 8.17 19.46", "F -5.81 9.03 20.04", "F -4.63 7.21 20.35", "F -3.82 8.85 19.14", "H -5.20 1.24 9.80", "H -4.61 0.00 10.95", "H -3.27 2.76 10.50", "H -2.85 1.59 11.78", "O 0.10 6.04 9.69", "C -0.89 6.56 10.56", "C -0.34 7.84 11.22", "C -1.39 8.51 12.08", "F -2.09 7.57 12.82", "F -2.32 9.16 11.29", "C -0.78 9.55 13.08", "F -0.24 10.56 12.33", "F 0.23 8.93 13.76", "C -1.76 10.16 14.14", "F -2.81 10.76 13.47", "F -2.25 9.15 14.90", "C -1.12 11.25 15.08", "F -0.00 10.72 15.66", "F -0.75 12.30 14.30", "C -2.06 11.78 16.22", "F -3.08 12.47 15.63", "F -2.58 10.74 16.92", "C -1.33 12.73 17.24", "F -0.46 11.98 17.97", "F -0.63 13.68 16.56", "C -2.29 13.46 18.24", "F -3.11 12.55 18.84", "F -3.06 14.35 17.55", "C -1.58 14.27 19.38", "F -2.52 14.93 20.09", "F -0.91 13.44 20.21", "F -0.71 15.17 18.86", "H -1.84 6.77 10.02", "H -1.10 5.79 11.32", "H -0.01 8.56 10.45", "H 0.54 7.57 11.84"]}, "run_times": ["rev-vdW-DF2 relaxation of a molecule in VASP, with the learned potential PET-MAD-S choosing the steps, 2 runs (33 atoms): 599 to 876 s each on 32 vCPUs (AMD EPYC).", "single points of a molecule in VASP, in rev-vdW-DF2, optB88-vdW, BEEF-vdW (33 atoms): 692 s on 32 vCPUs (AMD EPYC).", "single points of a molecule in VASP, in r²SCAN+rVV10 (33 atoms): 335 s on 32 vCPUs (AMD EPYC).", "rev-vdW-DF2 relaxation of a molecule in VASP, with the learned potential PET-MAD-S choosing the steps (2 atoms): 160 s on 8 vCPUs (AMD EPYC).", "single points of a molecule in VASP, in rev-vdW-DF2, optB88-vdW, BEEF-vdW (2 atoms): 206 s on 8 vCPUs (AMD EPYC).", "single points of a molecule in VASP, in r²SCAN+rVV10 (2 atoms): 183 s on 8 vCPUs (AMD EPYC).", "search over packings with the learned potential PET-MAD-S and D3 (104 atoms): 507 s on 32 vCPUs (Intel Xeon).", "rev-vdW-DF2 relaxation in VASP, with the learned potential PET-MAD-S choosing the steps, 9 runs (56 to 104 atoms): 920 to 3,465 s each on 32 vCPUs (AMD EPYC, Intel Xeon).", "rev-vdW-DF2 relaxation in VASP, with the learned potential PET-MAD-S choosing the steps, 7 runs (24 to 40 atoms): 696 to 2,072 s each on 16 vCPUs (AMD EPYC, Intel Xeon).", "single points in VASP, in rev-vdW-DF2, optB88-vdW, BEEF-vdW, 4 runs (56 to 104 atoms): 2,272 to 7,379 s each on 32 vCPUs (AMD EPYC).", "single points in VASP, in rev-vdW-DF2, optB88-vdW, BEEF-vdW, 4 runs (24 to 40 atoms): 2,709 to 4,055 s each on 16 vCPUs (AMD EPYC).", "single points in VASP, with no result as it ran out of memory: 3,817 s on 32 vCPUs (AMD EPYC).", "single points in VASP, in r²SCAN+rVV10 (104 atoms): 9,529 s on 60 vCPUs (Intel Xeon).", "single points in VASP, in rev-vdW-DF2, with spin, 3 runs (56 to 104 atoms): 751 to 1,725 s each on 32 vCPUs (AMD EPYC).", "single points in VASP, in r²SCAN+rVV10, 5 runs (24 to 60 atoms): 4,573 to 9,383 s each on 32 vCPUs (AMD EPYC, Intel Xeon).", "search over packings with the learned potential PET-MAD-S and D3, 2 runs (56 to 60 atoms): 203 to 286 s each on 16 vCPUs (AMD EPYC, Intel Xeon)."]}